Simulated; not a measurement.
{"material": "I4/mmm KAgO(110) on Pmc2₁ AlInN₂(110) [wurtzite (10-10)]", "family": "junctions of semiconductors and insulators", "design": {"substrate": "AlInN2", "film": "KAgO", "fit": 1}, "method": "One abrupt interface between two stoichiometric slabs in vacuum, at 0 K, with the film strained to the substrate. Indices are on the axes of each space group's standard setting. Each crystal was relaxed beforehand in r²SCAN+rVV10 in VASP. The learned potential PET-MAD ranked its faces and endings, and with D3 chose the arrangement, and but for magnetic metals and some other magnets set the film's thinning and inner displacements and each slab's far face, which DFT holds as they are. r²SCAN+rVV10 in our DFT code (PAW, 480 eV, dipole correction) relaxed up to 6 Å on each side of the interface, and the same atoms of each slab alone, for up to three pairs of endings. The values are those of the pair with the highest work of separation less the cost of its two cuts, which is the potential's less what the bare slabs gain in DFT. Band edges are those of the unstrained bulk crystals in HSE06, plus any spin–orbit shift from r²SCAN in VASP, lined up by the atoms' potentials in each slab's middle, and followed to the interface along any field there.", "check_against_measurements": {"summary": "The valence offsets were compared with published measurements on 103 pairs, whatever face was measured, and the conduction offsets on 40, many of them derived from measured gaps. They were 0.91 and 0.93 eV off (root mean square). Half of the valence offsets were within 0.38 eV, but 19 missed by over 1 eV, and the worst by 3.9 eV. Sorted afterwards, those with a face that is said to be made neutral by a partly filled plane, or with a warning of a field, did no better than predicting no change, and those with a gap of over 6 eV were about 1.2 eV off. The work and the dipole are unchecked. About a fifth of the library was added after this comparison: most of its magnets, ordered alloys and semimetals, every crystal of over 24 atoms, and those with Pr, Nd or a noble gas.", "properties": {"valence offset": {"bar": "missed, with a mean error in a change of 0.92 eV, against a bar of 0.35 and 1.76 for predicting no change", "least_change_taken_as_resolved": "0.95 eV"}, "conduction offset": {"bar": "missed, with a mean error in a change of 0.70 eV, against a bar of 0.35 and 1.42 for predicting no change", "least_change_taken_as_resolved": "0.95 eV"}}}, "known_limit": "Our DFT code often warns that a k-mesh, which is shifted off Γ, lacks the crystal's symmetry. For 107 bulk crystals with that warning, the HSE06 gaps were within 0.1 eV of VASP's. Its effect on the slabs is untested.", "warnings": ["AlInN₂ is a small ordered cell, which stands for a crystal whose mixed atoms are usually disordered. Its gap and band edges may differ from a random one's by a few tenths of an eV.", "Nothing tests how far the two crystals would react in time, or whether this interface could be grown. Other faces, endings or oxygen contents can give very different values."], "substrate": {"formula": "AlInN2", "space_group": "Pmc2_1", "lattice_lengths_A": [3.288, 5.762, 5.368], "face": "(110)", "cells_in_the_ending": 1, "outer_planes_before_relaxing": "AlInN₂, AlInN₂ at 1.0 Å, AlInN₂ at 2.9 Å", "on_the_relaxed_bare_face": "each element's outermost atom lies at a depth of 0.0 Å for N, 0.0 Å for In and 0.3 Å for Al", "hse06_gap_eV": 2.51, "r2scan_rvv10_gap_without_spin_orbit_coupling_eV": 1.75, "spin_orbit_coupling_included": true, "bare_ionisation_energy_eV": 6.1, "bare_electron_affinity_eV": 3.58}, "film": {"formula": "KAgO", "space_group": "I4/mmm", "lattice_lengths_A": [9.773, 9.773, 5.406], "face": "(110)", "cells_in_the_ending": 1, "outer_planes_before_relaxing": "K₂AgO₂, Ag₂ at 2.2 Å", "on_the_relaxed_bare_face": "each element's outermost atom lies at a depth of 0.0 Å for K, 0.3 Å for O and 0.3 Å for Ag", "note": "The lattice lengths are the unstrained crystal's, and the bare levels the strained film's.", "hse06_gap_eV": 2.96, "r2scan_rvv10_gap_without_spin_orbit_coupling_eV": 1.88, "spin_orbit_coupling_included": true, "bare_ionisation_energy_eV": 4.05, "bare_electron_affinity_eV": 1.1}, "fit": "2 cells of KAgO(110) on 2 of AlInN₂(110), with [001] along [001], in 71.2 Å² and 184 atoms; the film is strained by −0.7% and −4.0% in the plane and +1.8% along its normal", "values": {"valence_offset_eV": -1.19, "conduction_offset_eV": -0.74, "work_of_separation_J_per_m2": 0.99, "shortest_distance_across_A": 2.3, "interface_dipole_eV": -3.23, "alignment": "staggered (type II), with the lower conduction edge in KAgO and the higher valence edge in AlInN₂"}, "standard_errors": {}, "definitions": {"valence_offset_eV": "The film's valence edge less the substrate's.", "conduction_offset_eV": "The film's conduction edge less the substrate's.", "work_of_separation_J_per_m2": "The energy to part the interface into two relaxed slabs, with the film still strained.", "shortest_distance_across_A": "The shortest distance between an atom of the substrate and one of the film.", "interface_dipole_eV": "How far joining raises the film's levels against the substrate's, from where a common vacuum level puts them."}, "search": ["the learned potential PET-MAD, with D3's dispersion, relaxed 32 placings, and has a work of separation of 1.00 J/m² for this one", "AlInN₂ ends, before relaxing and in one cell of its face, in AlInN₂, AlInN₂ at 1.0 Å, AlInN₂ at 2.9 Å", "KAgO ends, before relaxing and in one cell of its face, in K₂AgO₂, Ag₂ at 2.2 Å", "AlInN₂'s indices are on its ordered cell's axes, and its (110) is the (10-10) face of its parent wurtzite"], "other_endings": [], "bonding": "shortest distance across 2.30 Å (O–In, the film's atom first); contacts within 1.17 times their covalent radii and 0.7 Å of both atoms' shortest: O–In 2.8 per nm² at 2.30–2.31 Å, Ag–Al 2.8 per nm² at 2.64–2.65 Å, K–N 9.8 per nm² at 2.71–2.98 Å, K–Al 2.8 per nm² at 3.04–3.24 Å, K–In 2.8 per nm² at 3.15–3.27 Å", "structure": {"cell_A": [[5.368, 0.0, 0.0], [0.0, 13.268, 0.0], [0.0, 0.0, 51.84]], "symbols": "N In Al N N Al In N N In Al N N Al In N N In Al N N Al In N N In Al N N Al In N N In Al N N Al In N N In Al N N Al In N N In Al N N Al In N N In Al N N Al In N N In Al N N Al In N N In Al N N Al In N N In Al N N Al In N N In Al N N Al In N N In Al N N Al In N N In Al N N Al In N K K Ag O O Ag Ag O O Ag K K K K Ag O O Ag Ag O O Ag K K K K Ag O O Ag Ag O O Ag K K K K Ag O O Ag Ag O O Ag K K K K Ag O O Ag Ag O O Ag K K K K Ag O O Ag Ag O O Ag K K", "substrate_atoms": 112, "positions_from_the_learned_potential_A": [[4.82, 4.43, 6.6], [2.78, 4.37, 6.62], [2.8, 0.99, 6.89], [4.52, 0.83, 6.58], [1.85, 6.12, 7.32], [5.33, 6.02, 7.39], [5.32, 2.57, 7.38], [2.12, 2.56, 7.56], [4.87, 6.08, 9.32], [2.69, 5.98, 9.38], [2.7, 2.61, 9.43], [4.57, 2.47, 9.44], [1.89, 1.12, 10.22], [5.37, 1.01, 10.3], [5.35, 4.24, 10.32], [2.16, 4.17, 10.39], [4.87, 1.07, 12.15], [2.69, 1.0, 12.19], [2.7, 4.24, 12.24], [4.57, 4.1, 12.31], [1.89, 2.76, 13.08], [0.01, 2.63, 13.15], [0.0, 5.87, 13.2], [2.19, 5.8, 13.24], [4.87, 2.69, 15.01], [2.69, 2.63, 15.05], [2.7, 5.87, 15.09], [4.57, 5.73, 15.17], [1.89, 4.39, 15.93], [0.01, 4.26, 16.01], [0.0, 0.86, 16.05], [2.19, 0.8, 16.09], [4.87, 4.32, 17.86], [2.69, 4.26, 17.9], [2.7, 0.86, 17.95], [4.57, 0.73, 18.02], [1.89, 6.02, 18.79], [0.01, 5.89, 18.86], [0.0, 2.49, 18.91], [2.19, 2.43, 18.95], [4.84, 5.95, 20.7], [2.67, 5.86, 20.77], [2.7, 2.48, 20.8], [4.59, 2.38, 20.89], [1.89, 1.02, 21.63], [0.01, 0.86, 21.68], [5.37, 4.18, 21.77], [2.18, 4.03, 21.79], [4.84, 0.86, 23.51], [2.67, 0.85, 23.64], [2.66, 4.09, 23.69], [4.56, 4.02, 23.76], [1.87, 2.61, 24.57], [0.1, 2.47, 24.18], [0.0, 5.75, 24.86], [2.13, 5.64, 24.57], [4.82, 11.07, 6.6], [2.78, 11.0, 6.62], [2.8, 7.62, 6.89], [4.52, 7.46, 6.58], [1.85, 12.76, 7.32], [5.33, 12.66, 7.39], [5.32, 9.2, 7.38], [2.12, 9.2, 7.56], [4.87, 12.71, 9.32], [2.69, 12.61, 9.38], [2.7, 9.25, 9.43], [4.57, 9.11, 9.44], [1.89, 7.75, 10.22], [5.37, 7.64, 10.3], [5.35, 10.87, 10.32], [2.16, 10.8, 10.39], [4.87, 7.7, 12.15], [2.69, 7.63, 12.19], [2.7, 10.87, 12.24], [4.57, 10.74, 12.31], [1.89, 9.4, 13.08], [0.01, 9.26, 13.15], [0.0, 12.5, 13.2], [2.19, 12.43, 13.24], [4.87, 9.33, 15.01], [2.69, 9.26, 15.05], [2.7, 12.5, 15.09], [4.57, 12.37, 15.17], [1.89, 11.03, 15.93], [0.01, 10.89, 16.01], [0.0, 7.5, 16.05], [2.19, 7.43, 16.09], [4.87, 10.96, 17.86], [2.69, 10.89, 17.9], [2.7, 7.5, 17.95], [4.57, 7.36, 18.02], [1.89, 12.66, 18.79], [0.01, 12.52, 18.86], [0.0, 9.13, 18.91], [2.19, 9.06, 18.95], [4.85, 12.58, 20.7], [2.67, 12.51, 20.77], [2.69, 9.11, 20.8], [4.58, 9.01, 20.9], [1.87, 7.64, 21.62], [5.37, 7.49, 21.7], [5.35, 10.81, 21.78], [2.17, 10.67, 21.77], [4.82, 7.5, 23.55], [2.63, 7.46, 23.62], [2.64, 10.75, 23.64], [4.54, 10.65, 23.82], [1.9, 9.25, 24.51], [0.11, 9.1, 24.21], [5.36, 12.39, 24.85], [2.11, 12.3, 24.53], [1.18, 0.23, 45.25], [3.86, 11.09, 45.26], [3.86, 2.34, 44.91], [3.86, 0.31, 44.91], [1.18, 11.0, 44.91], [1.17, 11.07, 42.86], [3.86, 0.25, 42.86], [1.17, 11.0, 40.81], [3.86, 0.32, 40.81], [3.86, 2.34, 40.81], [3.86, 11.05, 40.58], [1.18, 0.27, 40.58], [3.86, 0.27, 38.1], [1.17, 11.06, 38.11], [1.17, 2.34, 37.88], [1.18, 0.32, 37.88], [3.85, 11.0, 37.88], [3.86, 11.05, 35.82], [1.18, 0.27, 35.83], [3.86, 11.0, 33.77], [1.18, 0.32, 33.77], [1.17, 2.34, 33.77], [1.17, 11.05, 33.54], [3.86, 0.27, 33.55], [1.26, 0.28, 31.13], [3.76, 11.06, 31.13], [1.08, 8.98, 30.78], [3.95, 0.31, 30.68], [1.1, 11.01, 30.86], [0.66, 11.15, 28.86], [4.39, 0.23, 28.66], [0.29, 11.14, 26.86], [4.59, 0.38, 26.58], [0.3, 9.09, 26.82], [3.0, 10.87, 26.66], [1.91, 0.63, 26.81], [3.86, 6.86, 45.25], [1.18, 4.46, 45.26], [1.18, 8.98, 44.91], [1.18, 6.95, 44.91], [3.86, 4.37, 44.91], [3.86, 4.44, 42.86], [1.18, 6.89, 42.86], [3.86, 4.37, 40.81], [1.18, 6.96, 40.81], [1.17, 8.98, 40.81], [1.17, 4.42, 40.58], [3.86, 6.9, 40.58], [1.18, 6.9, 38.1], [3.86, 4.42, 38.11], [3.86, 8.98, 37.88], [3.86, 6.96, 37.88], [1.17, 4.36, 37.88], [1.17, 4.41, 35.82], [3.86, 6.91, 35.83], [1.17, 4.37, 33.77], [3.86, 6.96, 33.77], [3.86, 8.98, 33.77], [3.86, 4.42, 33.54], [1.18, 6.9, 33.55], [3.74, 6.91, 31.14], [1.24, 4.42, 31.13], [3.92, 2.34, 30.69], [1.05, 6.95, 30.76], [3.91, 4.37, 30.8], [4.36, 4.51, 28.79], [0.56, 6.9, 28.76], [4.62, 4.47, 26.76], [0.22, 7.04, 26.73], [4.58, 2.43, 26.66], [1.92, 4.19, 26.84], [2.97, 7.18, 26.75]], "relaxed_positions_A": [[4.82, 4.43, 6.6], [2.78, 4.37, 6.62], [2.8, 0.99, 6.89], [4.52, 0.83, 6.58], [1.85, 6.12, 7.32], [5.33, 6.02, 7.39], [5.32, 2.57, 7.38], [2.12, 2.56, 7.56], [4.87, 6.08, 9.32], [2.69, 5.98, 9.38], [2.7, 2.61, 9.43], [4.57, 2.47, 9.44], [1.89, 1.12, 10.22], [5.37, 1.01, 10.3], [5.35, 4.24, 10.32], [2.16, 4.17, 10.39], [4.87, 1.07, 12.15], [2.69, 1.0, 12.19], [2.7, 4.24, 12.24], [4.57, 4.1, 12.31], [1.89, 2.76, 13.08], [0.01, 2.63, 13.15], [0.0, 5.87, 13.2], [2.19, 5.8, 13.24], [4.87, 2.69, 15.01], [2.69, 2.63, 15.05], [2.7, 5.87, 15.09], [4.57, 5.73, 15.17], [1.89, 4.39, 15.93], [0.01, 4.26, 16.01], [0.0, 0.86, 16.05], [2.19, 0.8, 16.09], [4.87, 4.32, 17.86], [2.69, 4.26, 17.9], [2.7, 0.86, 17.95], [4.57, 0.73, 18.02], [1.89, 6.02, 18.79], [0.01, 5.89, 18.86], [0.0, 2.49, 18.91], [2.19, 2.43, 18.95], [4.84, 5.95, 20.7], [2.67, 5.87, 20.77], [2.7, 2.49, 20.81], [4.58, 2.38, 20.89], [1.89, 1.02, 21.64], [0.01, 0.86, 21.68], [5.37, 4.17, 21.77], [2.18, 4.03, 21.8], [4.85, 0.87, 23.52], [2.68, 0.87, 23.65], [2.67, 4.1, 23.7], [4.57, 4.03, 23.78], [1.88, 2.62, 24.6], [0.11, 2.48, 24.19], [0.02, 5.76, 24.84], [2.14, 5.65, 24.58], [4.82, 11.07, 6.6], [2.78, 11.0, 6.62], [2.8, 7.62, 6.89], [4.52, 7.46, 6.58], [1.85, 12.76, 7.32], [5.33, 12.66, 7.39], [5.32, 9.2, 7.38], [2.12, 9.2, 7.56], [4.87, 12.71, 9.32], [2.69, 12.61, 9.38], [2.7, 9.25, 9.43], [4.57, 9.11, 9.44], [1.89, 7.75, 10.22], [5.37, 7.64, 10.3], [5.35, 10.87, 10.32], [2.16, 10.8, 10.39], [4.87, 7.7, 12.15], [2.69, 7.63, 12.19], [2.7, 10.87, 12.24], [4.57, 10.74, 12.31], [1.89, 9.4, 13.08], [0.01, 9.26, 13.15], [0.0, 12.5, 13.2], [2.19, 12.43, 13.24], [4.87, 9.33, 15.01], [2.69, 9.26, 15.05], [2.7, 12.5, 15.09], [4.57, 12.37, 15.17], [1.89, 11.03, 15.93], [0.01, 10.89, 16.01], [0.0, 7.5, 16.05], [2.19, 7.43, 16.09], [4.87, 10.96, 17.86], [2.69, 10.89, 17.9], [2.7, 7.5, 17.95], [4.57, 7.36, 18.02], [1.89, 12.66, 18.79], [0.01, 12.52, 18.86], [0.0, 9.13, 18.91], [2.19, 9.06, 18.95], [4.85, 12.58, 20.7], [2.67, 12.52, 20.77], [2.68, 9.12, 20.8], [4.57, 9.01, 20.91], [1.87, 7.65, 21.63], [5.36, 7.49, 21.7], [5.35, 10.81, 21.79], [2.17, 10.67, 21.78], [4.83, 7.51, 23.57], [2.64, 7.48, 23.62], [2.63, 10.75, 23.65], [4.54, 10.65, 23.84], [1.9, 9.26, 24.54], [0.12, 9.11, 24.22], [5.37, 12.4, 24.83], [2.11, 12.31, 24.54], [1.18, 0.23, 45.23], [3.86, 11.09, 45.24], [3.86, 2.34, 44.89], [3.87, 0.32, 44.89], [1.18, 11.01, 44.89], [1.18, 11.07, 42.84], [3.87, 0.26, 42.84], [1.18, 11.0, 40.79], [3.86, 0.32, 40.79], [3.86, 2.35, 40.79], [3.86, 11.06, 40.56], [1.18, 0.27, 40.56], [3.87, 0.27, 38.08], [1.18, 11.06, 38.09], [1.18, 2.35, 37.86], [1.18, 0.33, 37.86], [3.86, 11.0, 37.86], [3.86, 11.05, 35.8], [1.18, 0.28, 35.81], [3.86, 11.0, 33.75], [1.18, 0.32, 33.75], [1.18, 2.35, 33.75], [1.18, 11.06, 33.52], [3.86, 0.27, 33.53], [1.28, 0.29, 31.08], [3.78, 11.05, 31.08], [1.1, 8.97, 30.81], [3.97, 0.31, 30.7], [1.13, 11.0, 30.91], [0.71, 11.14, 28.9], [4.38, 0.24, 28.66], [0.33, 11.16, 26.91], [4.56, 0.38, 26.58], [0.32, 9.11, 26.85], [3.04, 10.9, 26.66], [1.88, 0.63, 26.81], [3.87, 6.87, 45.23], [1.18, 4.46, 45.24], [1.18, 8.98, 44.89], [1.18, 6.95, 44.89], [3.87, 4.37, 44.89], [3.86, 4.44, 42.84], [1.18, 6.89, 42.84], [3.86, 4.37, 40.79], [1.18, 6.96, 40.79], [1.18, 8.98, 40.79], [1.18, 4.42, 40.56], [3.86, 6.9, 40.56], [1.18, 6.9, 38.08], [3.86, 4.42, 38.09], [3.86, 8.98, 37.86], [3.87, 6.96, 37.86], [1.17, 4.37, 37.86], [1.18, 4.42, 35.8], [3.86, 6.91, 35.81], [1.18, 4.37, 33.75], [3.86, 6.96, 33.75], [3.86, 8.98, 33.75], [3.86, 4.42, 33.52], [1.18, 6.9, 33.53], [3.74, 6.91, 31.09], [1.26, 4.41, 31.09], [3.94, 2.33, 30.72], [1.07, 6.95, 30.78], [3.93, 4.35, 30.83], [4.33, 4.49, 28.81], [0.6, 6.91, 28.77], [4.59, 4.48, 26.78], [0.24, 7.06, 26.74], [4.54, 2.44, 26.67], [1.89, 4.19, 26.85], [2.99, 7.18, 26.74]], "largest_force_eV_per_A": 0.035}, "run_times": ["structure search with the learned potential PET-MAD and D3 (184 atoms): 264 s on 16 vCPUs (Intel Xeon).", "r²SCAN+rVV10 potentials and edges of a bulk crystal in our DFT code, 2 runs (8 to 12 atoms): 5 to 13 s each on 16 vCPUs (AMD EPYC).", "HSE06 band edges of a bulk crystal in our DFT code, 2 runs (8 to 12 atoms): 9 to 20 s each on 16 vCPUs (AMD EPYC).", "r²SCAN+rVV10 relaxation of a slab in our DFT code, 3 runs (72 to 184 atoms): 106 to 726 s each on 16 vCPUs (AMD EPYC).", "r²SCAN+rVV10 single point of a slab in our DFT code, 3 runs (72 to 184 atoms): 59 to 313 s each on 16 vCPUs (AMD EPYC, Intel Xeon)."]}